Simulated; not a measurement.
{"property": "nucleation of a metal on a surface: a small cluster", "metal": "Mo", "atoms": 2, "substrate": "Si(100)-(2×1), with one Cl on each dimer atom", "series": ["Mo clusters on Si(100)-(2×1), with one Cl on each dimer atom, by the number of atoms", "Clusters of 2 atoms on Si(100)-(2×1), with one Cl on each dimer atom, by the metal", "Clusters of 2 Mo atoms, by the substrate"], "slab": "The slab was cut from the bulk crystal, with 7 atomic layers and an H-capped back. The lowest 2 layers and their H are held. Its cell has 80 atoms.", "method": "Plane-wave PAW DFT, with a dipole correction, a 2×2 k-mesh shifted off Γ and 0.03 eV of Gaussian smearing, from which the energies are extrapolated to none. r²SCAN+rVV10 (cutoff 510 eV) chose the structures. PBEsol (510 eV) and rev-vdW-DF2 (510 eV) relaxed those again wherever they give a value, with no wider search. All are on r²SCAN+rVV10's lattice. HSE06+D3(BJ) (510 eV) gives single points on r²SCAN+rVV10's structures. In the DFT code each final energy had a search for lower electronic states with collinear spins, which doesn't try every magnetic order. There is no spin–orbit, zero-point or thermal term, and no vibrations were calculated. The free atom is in each method's lowest state, which needn't be the real atom's.", "search": "The learned potentials PET-MAD-S v1.6.0 and PET-OMat-S v1.0.0 (with D3) and a third one relaxed 486 random, grown and altered starts, some of them as deep as the lone adatom, and any that split or came within 4.3 Å of its periodic image was dropped. r²SCAN+rVV10 at 450 eV on a 1×1 k-mesh shifted off Γ began to relax 12 of their low structures, and went on with 3, of which 1 had the full settings. A potential also chose some of the relaxations' steps, but every structure here ends on DFT's own forces (at most 0.06 eV/Å, or 0.08 in the other relaxed methods). In rev-vdW-DF2 the lone adatom is a lower one, at another site or spin than the one that is printed, from a separate search for its diffusion in the same cell. The clusters had no such search, so that is left out of the agreement on the binding's sign.", "definitions": "On the learned potentials most of this metal's clusters break bonds of this surface, so flat and heaped ones aren't compared. The energies are of the lowest structure that was met by relaxing clusters onto the surface, and include any reaction, so the binding against free atoms is only a lower bound. A positive binding is a gain.", "known_errors": "This method missed our own marks against measurements. In r²SCAN+rVV10, dimers' binding on metals had a median error of 47% (0.09 eV; always guessing the measured median gives 34%), too strong in 6 of 14, with the right sign in 10 of 11 changes over 0.1 eV. Lone atoms' binding, nearly all on metals, had a median error of 26% (0.53 eV; always guessing the measured median gives 15%), too strong in 21 of 26, with the right sign in 48 of 62 changes over 0.1 eV. Whether the flat cluster of six is the lower gave the observed wetting in 50 of 59 pairs, and wrongly said 'wets' in 9 and 'does not wet' in 0, while guessing that metals alone are wetted gets 50. No nitride, silica or passivated face was among these. A search of twice the effort from another seed, on 5 random pairs of this sort, ended over 0.1 eV lower for 3 of 10 structures and as much higher for 1 (by at most 0.6 eV, or 4% of that one's binding against free atoms).", "doubts": ["Some of these results are doubtful; see the notes after them."], "energies_eV": {"binding per atom, against lone adatoms": {"r²SCAN+rVV10": 0.9, "PBEsol": 0.56, "rev-vdW-DF2": 0.87, "HSE06+D3(BJ)": 0.76}, "energy per atom over the bulk metal": {"r²SCAN+rVV10": 2.07, "PBEsol": 2.01, "rev-vdW-DF2": 1.98}, "binding per atom, against free atoms": {"r²SCAN+rVV10": 3.92, "PBEsol": 5.11, "rev-vdW-DF2": 4.78, "HSE06+D3(BJ)": 3.81}}, "agreement_on_the_sign": {"binding per atom, against lone adatoms": "all 3 methods agree"}, "structures_in_r²SCAN+rVV10": {"surface_cell_ang": [[10.87, 0.0], [0.0, 10.87]], "lowest": {"shape": "a line", "distances_between_neighbours_ang": [2.27], "each_atom's_nearest_in_the_slab_ang": ["Cl 2.26, Si 2.41, Si 2.46", "Cl 2.26, Si 2.49, Si 2.51"], "heights_over_the_clean_slab's_highest_atom_but_H_ang": [-0.51, -0.06], "slab_bonds_parted": {"Cl–Si": 2, "Si–Si": 1}, "largest_move_of_a_slab_atom_but_H_ang": 2.33, "atoms'_Hirshfeld_moments_muB": [0.0, 0.0], "moment_of_the_cell_muB": 0.0, "highest_filled_and_lowest_empty_level_on_the_mesh_from_the_vacuum_eV": [-5.69, -4.82], "binding_within_the_cluster_lifted_off_and_frozen_eV": 2.21, "binding_of_that_frozen_cluster_to_the_slab_eV": 5.64, "distance_to_its_periodic_image_ang": 8.8, "atoms_from_its_middle_ang": ["Mo 1.05 -0.35 -0.23", "Mo -1.05 0.35 0.23"], "nearest_slab_atoms_ang": ["Cl -1.95 -0.98 1.82", "Cl 1.99 -0.62 1.82", "Si -0.69 -1.41 -1.50", "Si 1.71 1.57 -1.62", "Si -2.72 0.93 -1.57", "Cl -0.71 2.93 0.30", "Si 0.87 -0.24 -2.93", "Cl -4.01 1.89 -0.21"]}}, "states_in_HSE06+D3(BJ)": {"lowest": {"moment_of_the_cell_muB": 0.0, "highest_filled_and_lowest_empty_level_on_the_mesh_from_the_vacuum_eV": [-6.05, -4.72]}, "clean slab": {"band_edges_from_the_vacuum_on_a_2x2_mesh_through_Gamma_eV": [-6.49, -4.8]}}, "lone_adatom": {"binding_against_the_free_atom_eV": {"r²SCAN+rVV10": 3.02, "PBEsol": 4.55, "rev-vdW-DF2": 3.91, "HSE06+D3(BJ)": 3.05}, "in_r²SCAN+rVV10": {"each_atom's_nearest_in_the_slab_ang": ["Si 2.45, Si 2.45, Si 2.60, Cl 2.77, Si 2.77, Si 2.77"], "heights_over_the_clean_slab's_highest_atom_but_H_ang": [-3.05], "largest_move_of_a_slab_atom_but_H_ang": 0.93, "bader_charge_e": 0.37, "atoms'_Hirshfeld_moments_muB": [0.0], "moment_of_the_cell_muB": 0.0, "highest_filled_and_lowest_empty_level_on_the_mesh_from_the_vacuum_eV": [-5.39, -4.68]}}, "free_atom's_unpaired_electrons": {"r²SCAN+rVV10": 6.0, "PBEsol": 6.0, "rev-vdW-DF2": 6.0, "HSE06+D3(BJ)": 6.0}, "bulk_metal_cohesive_energy_eV": {"r²SCAN+rVV10": 5.99, "PBEsol": 7.12, "rev-vdW-DF2": 6.76}, "clean_slab_in_r²SCAN+rVV10": {"band_edges_from_the_vacuum_on_a_2x2_mesh_through_Gamma_eV": [-6.15, -4.9]}, "notes_on_the_results": {"doubts": ["The lone adatom lies 3.0 Å below the slab's highest atom but H, and so in the surface or a hollow of it.", "Under the lowest cluster, a slab atom over 4.5 Å away moved by 0.5 Å, so its energy may include a change of the surface itself.", "In r²SCAN+rVV10 the lone adatom has sunk into the surface, while 2 of the 2 atoms of the cluster that the energies use lie over 1.5 Å higher. So its bindings against lone adatoms include the cost of bringing those up, and don't say how atoms bind when they meet on top of the surface.", "On the learned potentials, bonds of the slab parted under 90% of the clusters of four that were let down on it. Such structures are many, so a lower one may well have been missed, for the lone adatom too."]}, "run_times": ["relaxations with a learned potential, and not DFT, 3 runs (81 to 82 atoms): 8 to 12 s each on one shared H100.", "search for a cluster's structures on the learned potential PET-MAD-S v1.6.0, 2 runs (81 to 82 atoms): 661 to 746 s each on 8 vCPUs (AMD EPYC).", "search for a cluster's structures on the learned potential PET-OMat-S v1.0.0, 2 runs (81 to 82 atoms): 360 to 549 s each on 8 vCPUs (AMD EPYC).", "r²SCAN+rVV10 points of a first look at a cluster, in the DFT code, 12 runs (81 to 82 atoms): 71 to 232 s each on 8 vCPUs (AMD EPYC, AMD EPYC 9755, Intel Xeon).", "r²SCAN+rVV10 points of a first look at a cluster (first steps chosen on PET-MAD-S v1.6.0, corrected to them), in the DFT code, 4 runs (81 to 82 atoms): 190 to 229 s each on 8 vCPUs (AMD EPYC, AMD EPYC 9755, Intel Xeon).", "r²SCAN+rVV10 points of a first look at a cluster (first steps chosen on PET-OMat-S v1.0.0, corrected to them), in the DFT code, 4 runs (81 to 82 atoms): 185 to 521 s each on 8 vCPUs (AMD EPYC 9755, Intel Xeon).", "r²SCAN+rVV10 points that relax a cluster (first steps chosen on PET-MAD-S v1.6.0, corrected to them), in the DFT code (82 atoms): 75 s on 8 vCPUs (Intel Xeon).", "r²SCAN+rVV10 points that relax a cluster, in the DFT code, 3 runs (81 to 82 atoms): 30 to 190 s each on 8 vCPUs (AMD EPYC, AMD EPYC 9755, Intel Xeon).", "r²SCAN+rVV10 points that relax a cluster, with the search for lower states (first steps chosen on PET-MAD-S v1.6.0, corrected to them), in the DFT code (82 atoms): 314 s on 16 vCPUs (AMD EPYC 9755).", "search for a cluster's structures at the lone adatom's depth, on the learned potential PET-MAD-S v1.6.0 (82 atoms): 82 s on 16 vCPUs (AMD EPYC).", "search for a cluster's structures at the lone adatom's depth, on the learned potential PET-OMat-S v1.0.0 (82 atoms): 179 s on 16 vCPUs (AMD EPYC).", "PBEsol points that relax a cluster, with the search for lower states (first steps chosen on PET-MAD-S v1.6.0, corrected to them), in the DFT code (82 atoms): 102 s on 16 vCPUs (AMD EPYC).", "rev-vdW-DF2 points that relax a cluster, with the search for lower states (first steps chosen on PET-MAD-S v1.6.0, corrected to them), in the DFT code (82 atoms): 140 s on 16 vCPUs (AMD EPYC).", "HSE06+D3(BJ) single point of a cluster on its slab, with the search for lower states, in the DFT code (82 atoms): 38 s on one H100.", "r²SCAN+rVV10 single points of a cluster lifted off its slab, with the search for lower states, in the DFT code (2 atoms): 97 s on 8 vCPUs (AMD EPYC 9755).", "r²SCAN+rVV10 relaxation of a clean slab (80 atoms): 126 s on 16 vCPUs (Intel Xeon).", "test of whether clusters break a slab's bonds, on the learned potential PET-MAD-S v1.6.0 (84 atoms): 252 s on 4 vCPUs (AMD EPYC).", "test of whether clusters break a slab's bonds, on the learned potential PET-OMat-S v1.0.0 (84 atoms): 191 s on 4 vCPUs (AMD EPYC).", "drawing of a cluster's random starts, 5 runs (81 to 83 atoms): 2 to 4 s each on 4 vCPUs (AMD EPYC, Intel Xeon).", "r²SCAN+rVV10 points that relax a cluster (first steps chosen on PET-OMat-S v1.0.0, corrected to them), in the DFT code (81 atoms): 76 s on 8 vCPUs (AMD EPYC).", "r²SCAN+rVV10 points that relax a cluster, with the search for lower states, in the DFT code (81 atoms): 199 s on 16 vCPUs (Intel Xeon).", "PBEsol relaxation of a clean slab, 2 runs (80 atoms): 32 to 196 s each on 16 vCPUs (Intel Xeon, Intel Xeon 6975P-C).", "PBEsol points that relax a cluster, with the search for lower states, in the DFT code (81 atoms): 152 s on 16 vCPUs (Intel Xeon).", "rev-vdW-DF2 relaxation of a clean slab, 2 runs (80 atoms): 44 to 143 s each on 16 vCPUs (AMD EPYC 9755, Intel Xeon).", "rev-vdW-DF2 points that relax a cluster, with the search for lower states, in the DFT code (81 atoms): 114 s on 16 vCPUs (AMD EPYC).", "HSE06+D3(BJ) single point of a cluster on its slab, with the search for lower states, in the DFT code (81 atoms): 939 s on 32 vCPUs (AMD EPYC 9755).", "r²SCAN+rVV10 single point of a clean slab, with the search for lower states, in the DFT code (80 atoms): 89 s on 16 vCPUs (Intel Xeon 6975P-C).", "r²SCAN+rVV10 states of a free atom in the DFT code (1 atoms): 32 s on 8 vCPUs (AMD EPYC).", "r²SCAN+rVV10 relaxation of a bulk metal in the DFT code (1 atoms): 11 s on 8 vCPUs (AMD EPYC).", "r²SCAN+rVV10 single point of a clean slab, for its band edges, in the DFT code (80 atoms): 20 s on 32 vCPUs (AMD EPYC).", "PBEsol single point of a clean slab, with the search for lower states, in the DFT code (80 atoms): 74 s on 16 vCPUs (Intel Xeon).", "PBEsol states of a free atom in the DFT code (1 atoms): 13 s on 8 vCPUs (AMD EPYC).", "PBEsol relaxation of a bulk metal in the DFT code (1 atoms): 8 s on 8 vCPUs (AMD EPYC).", "rev-vdW-DF2 single point of a clean slab, with the search for lower states, in the DFT code (80 atoms): 73 s on 16 vCPUs (AMD EPYC).", "rev-vdW-DF2 states of a free atom in the DFT code (1 atoms): 24 s on 8 vCPUs (AMD EPYC).", "rev-vdW-DF2 relaxation of a bulk metal in the DFT code (1 atoms): 8 s on 8 vCPUs (AMD EPYC).", "HSE06+D3(BJ) single point of a clean slab, with the search for lower states, in the DFT code (80 atoms): 301 s on 32 vCPUs (AMD EPYC).", "HSE06+D3(BJ) states of a free atom in the DFT code (1 atoms): 25 s on 8 vCPUs (AMD EPYC).", "HSE06+D3(BJ) single point of a clean slab, for its band edges, in the DFT code (80 atoms): 39 s on 32 vCPUs (AMD EPYC 9755)."]}